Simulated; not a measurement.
{"formula": "La3PtGa5O14", "space_group": "P321", "property": "orbital make-up of the electronic states", "method": {"name": "r²SCAN, with Löwdin's projections of the states", "program": "our DFT code", "known_error": "In our tests on 61 crystals, our DFT code and VASP agreed within 0.05 eV on a centre and 1 point on a share nine times in ten, but another choice of orbitals often changes a share by 10 to 60% of itself, and typically moves a centre by 0.1 eV, or by 0.3 for an early metal's d and 0.7 for a metal's p."}, "notes": ["Our DFT code projects the states on free atoms' orbitals, made orthogonal by Löwdin's method, and our own script averages over energy, so counts and shares are approximate.", "A shell's centre is the mean energy of the middle 80% of its filled states, over all its element's atoms, and its marks are the means around their 10% and 90% points. Its count includes its share of the bonds, so a formally empty shell has one too.", "What a shell has below the lowest energy that is counted, as in the 2s bands of N, O and F, is left out, so its count can be short.", "Energies are from the valence-band top, and states are counted down to −12 eV, or −17 for Ga 4s. A shell may have gaps between its marks, so its centre is a mean and needn't be a level. Weight in a distant band can pull a mark far out, and the centre too.", "The shares of the highest filled and the lowest empty state are means over any states that are degenerate with them. Those within 0.3 eV can differ, since a flatter band nearby can outweigh that state.", "The rest of the states lies in shells that aren't named, such as most elements' outer s, or in no orbital, as between the atoms. Most metals' empty p shells aren't projected on, so their neighbours' counts and shares take in part of that weight.", "The d shell of La is wide enough to take in part of the neighbours' states, so its weight in the filled states can be too high.", "The f shell of La is empty in the free atom, so its count is mixed in from other states, and its weight in the filled states depends much on the projection.", "r²SCAN puts the empty f levels of La too low, so their share of the lowest empty states can be too high.", "These states are calculated without spin–orbit coupling, which would split Pt 5d.", "The remaining notes are on the crystal's structure and ground state.", "In our tests on compounds of Rh, Ir, Pd, Pt or Au with oxygen or a halogen, the gap in r²SCAN was typically 30 to 50% narrower than HSE06's, which may itself be too wide.", "With spin–orbit coupling a gap in r²SCAN is usually too narrow, so it needn't be nearer the real one than the gap without."], "values": {"filled_shells": {"La 5d": {"electrons_per_atom": 1.0, "centre_eV": -3.26, "lower_mark_eV": -5.5, "upper_mark_eV": -1.8}, "La 4f": {"electrons_per_atom": 0.2, "centre_eV": -2.44, "lower_mark_eV": -4.8, "upper_mark_eV": -1.3}, "Pt 5d": {"electrons_per_atom": 7.6, "centre_eV": -3.3, "lower_mark_eV": -6.1, "upper_mark_eV": -0.2}, "Ga 4s": {"electrons_per_atom": 0.5, "centre_eV": -6.07, "lower_mark_eV": -7.8, "upper_mark_eV": -3.8}, "Ga 4p": {"electrons_per_atom": 0.7, "centre_eV": -3.96, "lower_mark_eV": -5.8, "upper_mark_eV": -2.2}, "O 2p": {"electrons_per_atom": 4.9, "centre_eV": -2.91, "lower_mark_eV": -5.7, "upper_mark_eV": -1.3}}, "shares_within_0.3_eV_of_the_valence_band_top_percent": {"O 2p": 54, "Pt 5d": 40, "La 5d": 1, "Ga 4p": 1, "Ga 4s": 1, "the rest": 3}, "shares_within_0.3_eV_of_the_conduction_band_bottom_percent": {"Pt 5d": 43, "O 2p": 35, "La 5d": 5, "Ga 4p": 4, "La 4f": 2, "Ga 4s": 1, "the rest": 10}, "shares_of_the_highest_filled_state_percent": {"O 2p": 56, "Pt 5d": 40, "La 5d": 1, "La 4f": 1, "the rest": 2}, "shares_of_the_lowest_empty_state_percent": {"Pt 5d": 43, "O 2p": 32, "Ga 4p": 6, "La 5d": 5, "La 4f": 3, "the rest": 11}}, "structure": {"cell": {"a": 8.234, "c": 5.187}, "sites": [["La", "3e", 0.422, 0, 0], ["Pt", "1a", 0, 0, 0], ["Ga", "2d", "1/3", "2/3", 0.4696], ["Ga", "3f", 0.7567, 0, 0.5], ["O", "2d", "1/3", "2/3", 0.8179], ["O", "6g", 0.0833, 0.2217, 0.7605], ["O", "6g", 0.1472, 0.6893, 0.3044]], "relaxed_in": "r²SCAN", "starting_structure": "a guess, made by putting other elements into another crystal's structure, and relaxing or resizing it with learned potentials"}, "ground_state": {"method": "r²SCAN", "program": "our DFT code", "energy_above_hull_meV_per_atom": 0, "magnetic_order": "none"}, "run_times": {"this_property": ["Our DFT code, r²SCAN single point with density of states (23 atoms, 80 k-points, 704-point k-mesh for the density of states): 46 s on 16 vCPUs (AMD EPYC)."]}}